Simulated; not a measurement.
{"material": "R3m MoS₂(0001) on P4₂/nmc Zn₃P₂(101)", "family": "junctions of semiconductors and insulators", "design": {"substrate": "Zn3P2", "film": "MoS2 R3m", "fit": 1}, "method": "One abrupt interface between two stoichiometric slabs in vacuum, at 0 K, with the film strained to the substrate. Indices are on the axes of each space group's standard setting. Each crystal was relaxed beforehand in r²SCAN+rVV10 in VASP. The learned potential PET-MAD ranked its faces and endings, and with D3 chose the arrangement, and but for magnetic metals and some other magnets set the film's thinning and inner displacements and each slab's far face, which DFT holds as they are. r²SCAN+rVV10 in our DFT code (PAW, 480 eV, dipole correction) relaxed up to 6 Å on each side of the interface, and the same atoms of each slab alone, for up to three pairs of endings. The values are those of the pair with the highest work of separation less the cost of its two cuts, which is the potential's less what the bare slabs gain in DFT. Band edges are those of the unstrained bulk crystals in HSE06, plus any spin–orbit shift from r²SCAN in VASP, lined up by the atoms' potentials in each slab's middle, and followed to the interface along any field there.", "check_against_measurements": {"summary": "The valence offsets were compared with published measurements on 103 pairs, whatever face was measured, and the conduction offsets on 40, many of them derived from measured gaps. They were 0.91 and 0.93 eV off (root mean square). Half of the valence offsets were within 0.38 eV, but 19 missed by over 1 eV, and the worst by 3.9 eV. Sorted afterwards, those with a face that is said to be made neutral by a partly filled plane, or with a warning of a field, did no better than predicting no change, and those with a gap of over 6 eV were about 1.2 eV off. The work and the dipole are unchecked. About a fifth of the library was added after this comparison: most of its magnets, ordered alloys and semimetals, every crystal of over 24 atoms, and those with Pr, Nd or a noble gas.", "properties": {"valence offset": {"bar": "missed, with a mean error in a change of 0.92 eV, against a bar of 0.35 and 1.76 for predicting no change", "least_change_taken_as_resolved": "0.95 eV"}, "conduction offset": {"bar": "missed, with a mean error in a change of 0.70 eV, against a bar of 0.35 and 1.42 for predicting no change", "least_change_taken_as_resolved": "0.95 eV"}}}, "known_limit": "Our DFT code often warns that a k-mesh, which is shifted off Γ, lacks the crystal's symmetry. For 107 bulk crystals with that warning, the HSE06 gaps were within 0.1 eV of VASP's. Its effect on the slabs is untested.", "warnings": ["Only those faces of Zn₃P₂ that have small cells were tried, so it may have one of lower energy.", "Nothing tests how far the two crystals would react in time, or whether this interface could be grown. Other faces, endings or oxygen contents can give very different values."], "substrate": {"formula": "Zn3P2", "space_group": "P4_2/nmc", "lattice_lengths_A": [7.996, 7.996, 11.306], "face": "(101)", "cells_in_the_ending": 1, "outer_planes_before_relaxing": "Zn₃, Zn₄ at 0.4 Å, P₈ at 1.0 Å, Zn₅ at 1.9 Å", "on_the_relaxed_bare_face": "each element's outermost atom lies at a depth of 0.0 Å for Zn and 0.4 Å for P", "hse06_gap_eV": 1.17, "r2scan_rvv10_gap_without_spin_orbit_coupling_eV": 0.67, "spin_orbit_coupling_included": true, "bare_ionisation_energy_eV": 4.78, "bare_electron_affinity_eV": 3.61}, "film": {"formula": "MoS2", "space_group": "R3m", "lattice_lengths_A": [3.178, 3.178, 18.608], "face": "(0001)", "cells_in_the_ending": 1, "outer_planes_before_relaxing": "S, Mo at 1.6 Å", "on_the_relaxed_bare_face": "each element's outermost atom lies at a depth of 0.0 Å for S and 1.6 Å for Mo", "note": "The lattice lengths are the unstrained crystal's, and the bare levels the strained film's.", "hse06_gap_eV": 1.41, "r2scan_rvv10_gap_without_spin_orbit_coupling_eV": 1.02, "spin_orbit_coupling_included": true, "bare_ionisation_energy_eV": 5.51, "bare_electron_affinity_eV": 4.1}, "fit": "14 cells of MoS₂(0001) on 1 of Zn₃P₂(101), with [41-50] along [010], in 110.7 Å² and 328 atoms; the film is strained by −4.9% and −4.9% in the plane and +2.7% along its normal", "values": {"valence_offset_eV": -0.65, "conduction_offset_eV": -0.41, "work_of_separation_J_per_m2": 0.4, "shortest_distance_across_A": 2.5, "interface_dipole_eV": 0.08, "alignment": "staggered (type II), with the lower conduction edge in MoS₂ and the higher valence edge in Zn₃P₂"}, "standard_errors": {"valence_offset_eV": 0.01, "conduction_offset_eV": 0.01, "interface_dipole_eV": 0.1, "shortest_distance_across_A": 0.04}, "definitions": {"valence_offset_eV": "The film's valence edge less the substrate's.", "conduction_offset_eV": "The film's conduction edge less the substrate's.", "work_of_separation_J_per_m2": "The energy to part the interface into two relaxed slabs, with the film still strained.", "shortest_distance_across_A": "The shortest distance between an atom of the substrate and one of the film.", "interface_dipole_eV": "How far joining raises the film's levels against the substrate's, from where a common vacuum level puts them.", "standard_errors": "Rough allowances for tied endings, a field in a slab, charge in r²SCAN's bands or a semimetal's gap on the k-mesh. They aren't statistical, and leave out the method's own error."}, "search": ["the learned potential PET-MAD, with D3's dispersion, relaxed 32 placings of 2 pairs of endings, and has a work of separation of 0.54 J/m² for this one", "Zn₃P₂ ends, before relaxing and in one cell of its face, in Zn₃, Zn₄ at 0.4 Å, P₈ at 1.0 Å, Zn₅ at 1.9 Å", "MoS₂ ends, before relaxing and in one cell of its face, in S, Mo at 1.6 Å"], "other_endings": ["in the same DFT with Zn₃P₂ ending in Zn₅, P₈ at 1.0 Å, Zn₄ at 1.6 Å, Zn₃ at 1.9 Å, which ranks 0.01 J/m² behind: valence offset −0.68 eV, conduction offset −0.44 eV, dipole +0.29 eV and work of separation 0.41 J/m², with a bare ionisation energy of 4.55 eV for Zn₃P₂ and S–Zn nearest across (its joined cell's furthest atom, of Zn, moved 0.89 Å)", "another pair of endings ties with the first, in this ranking or in the potential's alone, so its values could have come first"], "bonding": "shortest distance across 2.50 Å (S–Zn, the film's atom first); contacts within 1.17 times their covalent radii and 0.7 Å of both atoms' shortest: S–Zn 0.9 per nm² at 2.50 Å", "structure": {"cell_A": [[7.996, 0.0, 0.0], [0.0, 13.848, 0.0], [0.0, 0.0, 64.0]], "symbols": "Zn Zn Zn Zn Zn Zn Zn P P P P P P P P Zn Zn Zn Zn Zn Zn Zn Zn Zn Zn P P P P P P P P Zn Zn Zn Zn Zn Zn Zn Zn Zn Zn Zn Zn Zn Zn P P P P P P P P Zn Zn Zn Zn Zn Zn Zn Zn Zn Zn P P P P P P P P Zn Zn Zn Zn Zn Zn Zn Zn Zn Zn Zn Zn Zn Zn P P P P P P P P Zn Zn Zn Zn Zn Zn Zn Zn Zn Zn P P P P P P P P Zn Zn Zn Zn Zn Zn Zn Zn Zn Zn Zn Zn Zn Zn P P P P P P P P Zn Zn Zn Zn Zn Zn Zn Zn Zn Zn P P P P P P P P Zn Zn Zn Zn Zn Zn Zn S Mo S S Mo S S Mo S S Mo S S Mo S S Mo S S Mo S S Mo S S Mo S S Mo S S Mo S S Mo S S Mo S S Mo S S Mo S S Mo S S Mo S S Mo S S Mo S S Mo S S Mo S S Mo S S Mo S S Mo S S Mo S S Mo S S Mo S S Mo S S Mo S S Mo S S Mo S S Mo S S Mo S S Mo S S Mo S S Mo S S Mo S S Mo S S Mo S S Mo S S Mo S S Mo S S Mo S S Mo S S Mo S S Mo S S Mo S S Mo S S Mo S S Mo S S Mo S S Mo S S Mo S S Mo S S Mo S S Mo S", "substrate_atoms": 160, "positions_from_the_learned_potential_A": [[3.99, 0.08, 7.53], [2.08, 3.5, 7.75], [5.92, 3.5, 7.76], [5.96, 10.29, 7.9], [2.04, 10.29, 7.9], [7.99, 7.03, 7.87], [3.99, 6.86, 7.95], [7.99, 9.31, 8.09], [1.93, 5.78, 8.07], [2.08, 12.67, 8.01], [5.91, 12.67, 8.0], [6.05, 5.79, 8.08], [7.99, 2.3, 7.93], [4.0, 9.17, 8.11], [4.0, 2.3, 7.96], [7.99, 12.01, 9.07], [0.01, 4.31, 9.21], [6.54, 0.8, 9.16], [1.45, 0.81, 9.16], [4.0, 11.92, 9.28], [7.99, 9.01, 10.42], [4.0, 2.48, 10.33], [5.74, 5.92, 10.44], [2.25, 5.92, 10.44], [4.0, 8.91, 10.46], [7.99, 4.65, 11.44], [3.99, 4.6, 11.36], [8.0, 11.59, 11.38], [2.04, 1.19, 11.41], [1.96, 8.09, 11.44], [6.03, 8.09, 11.44], [5.96, 1.19, 11.41], [4.0, 11.5, 11.54], [0.0, 0.03, 11.95], [4.0, 13.8, 11.98], [6.02, 10.58, 12.08], [1.97, 10.58, 12.08], [1.74, 3.37, 12.28], [6.26, 3.37, 12.28], [0.0, 6.74, 12.38], [4.0, 4.8, 13.69], [2.26, 8.16, 13.79], [5.74, 8.16, 13.79], [5.97, 0.95, 13.99], [2.02, 0.95, 13.99], [0.0, 11.6, 14.12], [4.0, 11.52, 14.18], [0.0, 0.04, 14.63], [1.97, 10.37, 14.64], [2.03, 3.44, 14.64], [5.97, 3.44, 14.64], [6.03, 10.37, 14.64], [0.0, 6.89, 14.69], [4.0, 13.81, 14.69], [4.0, 6.88, 14.7], [0.0, 2.63, 15.58], [0.0, 9.02, 15.6], [6.26, 5.6, 15.6], [1.74, 5.6, 15.6], [4.0, 2.54, 15.63], [0.0, 13.61, 16.96], [5.74, 10.55, 16.99], [2.26, 10.55, 16.99], [4.0, 7.14, 16.99], [4.0, 13.53, 17.02], [0.0, 9.27, 17.9], [4.0, 9.26, 17.91], [0.0, 2.34, 17.91], [2.03, 5.79, 17.95], [1.97, 12.71, 17.95], [6.03, 12.71, 17.95], [5.97, 5.79, 17.95], [4.0, 2.26, 17.96], [0.0, 4.63, 18.41], [4.0, 4.55, 18.47], [6.02, 1.35, 18.6], [1.97, 1.35, 18.6], [1.74, 7.99, 18.81], [6.26, 7.99, 18.81], [0.0, 11.36, 18.91], [4.0, 9.41, 20.22], [2.26, 12.78, 20.32], [5.74, 12.78, 20.32], [5.97, 5.57, 20.52], [2.02, 5.57, 20.52], [0.0, 2.37, 20.65], [4.0, 2.29, 20.71], [0.0, 4.66, 21.16], [1.97, 1.14, 21.17], [2.03, 8.06, 21.17], [5.97, 8.06, 21.17], [6.03, 1.14, 21.17], [0.0, 11.51, 21.22], [4.0, 4.58, 21.22], [4.0, 11.5, 21.22], [0.0, 7.24, 22.1], [0.0, 13.63, 22.13], [6.26, 10.22, 22.13], [1.74, 10.22, 22.13], [4.0, 7.16, 22.16], [0.0, 4.38, 23.49], [4.0, 11.75, 23.52], [5.74, 1.32, 23.52], [2.26, 1.32, 23.52], [4.0, 4.3, 23.55], [0.0, 0.04, 24.43], [4.0, 0.03, 24.44], [0.0, 6.95, 24.44], [2.03, 10.4, 24.48], [1.97, 3.48, 24.48], [6.03, 3.48, 24.48], [5.97, 10.4, 24.48], [4.0, 6.88, 24.49], [0.0, 9.25, 24.94], [4.0, 9.17, 25.0], [6.02, 5.97, 25.13], [1.97, 5.97, 25.13], [1.74, 12.61, 25.33], [6.26, 12.61, 25.33], [0.0, 2.12, 25.43], [4.0, 0.18, 26.74], [2.26, 3.55, 26.84], [5.74, 3.55, 26.84], [5.91, 10.29, 27.11], [2.07, 10.28, 27.11], [0.0, 7.01, 27.15], [4.0, 6.94, 27.2], [7.99, 9.34, 27.5], [1.97, 5.76, 27.68], [2.03, 12.71, 27.68], [5.98, 12.72, 27.68], [6.03, 5.75, 27.68], [7.99, 2.35, 27.77], [3.99, 9.2, 27.8], [3.99, 2.27, 27.69], [0.0, 11.88, 28.69], [0.0, 4.49, 28.75], [6.24, 1.05, 28.71], [1.72, 1.03, 28.71], [4.01, 11.91, 28.76], [7.96, 8.77, 29.72], [5.51, 6.05, 29.97], [2.42, 6.05, 30.01], [3.99, 2.56, 29.95], [3.97, 8.84, 30.17], [0.01, 4.77, 31.09], [3.99, 4.62, 31.12], [7.99, 11.6, 31.01], [2.04, 1.16, 31.04], [1.83, 8.12, 30.98], [6.1, 8.1, 30.98], [5.93, 1.18, 31.05], [4.0, 11.53, 31.04], [7.98, 0.06, 31.28], [3.99, 13.81, 31.58], [6.02, 10.48, 31.3], [1.97, 10.5, 31.29], [1.85, 3.43, 31.47], [6.14, 3.46, 31.46], [7.96, 6.94, 31.96], [5.58, 8.99, 56.47], [7.29, 8.66, 54.86], [5.58, 8.99, 53.26], [5.02, 10.63, 50.21], [6.73, 10.31, 48.6], [5.01, 10.63, 47.0], [6.73, 10.31, 43.84], [5.59, 8.99, 42.23], [6.73, 10.3, 40.63], [5.62, 8.97, 37.59], [7.33, 8.64, 35.97], [5.61, 8.97, 34.37], [7.86, 7.01, 56.47], [1.58, 6.68, 54.86], [7.86, 7.01, 53.26], [7.3, 8.66, 50.21], [1.02, 8.33, 48.6], [7.3, 8.66, 47.0], [1.02, 8.33, 43.84], [7.87, 7.01, 42.23], [1.02, 8.33, 40.63], [7.9, 6.98, 37.57], [1.63, 6.65, 35.97], [7.91, 6.98, 34.38], [2.72, 8.0, 56.47], [4.43, 7.67, 54.86], [2.72, 8.0, 53.26], [2.16, 9.65, 50.21], [3.87, 9.32, 48.6], [2.16, 9.65, 47.0], [3.87, 9.32, 43.84], [2.73, 8.0, 42.23], [3.87, 9.32, 40.63], [2.76, 7.97, 37.59], [4.48, 7.64, 35.99], [2.78, 7.97, 34.38], [7.29, 4.04, 56.47], [1.01, 3.71, 54.86], [7.29, 4.04, 53.26], [6.73, 5.69, 50.21], [0.45, 5.36, 48.6], [6.73, 5.69, 47.0], [0.45, 5.36, 43.84], [7.3, 4.04, 42.23], [0.44, 5.36, 40.63], [7.33, 4.02, 37.59], [1.05, 3.69, 35.98], [7.32, 4.0, 34.38], [2.15, 5.03, 56.47], [3.86, 4.7, 54.86], [2.15, 5.03, 53.26], [1.59, 6.68, 50.21], [3.3, 6.35, 48.6], [1.59, 6.68, 47.0], [3.3, 6.35, 43.84], [2.16, 5.03, 42.23], [3.3, 6.35, 40.63], [2.2, 5.0, 37.59], [3.91, 4.67, 35.97], [2.19, 4.99, 34.36], [5.01, 6.02, 56.47], [6.72, 5.69, 54.86], [5.0, 6.02, 53.26], [4.45, 7.67, 50.21], [6.16, 7.34, 48.6], [4.44, 7.67, 47.0], [6.16, 7.34, 43.84], [5.02, 6.02, 42.23], [6.16, 7.34, 40.63], [5.05, 5.99, 37.59], [6.75, 5.66, 35.97], [5.04, 6.0, 34.36], [6.72, 1.08, 56.47], [0.44, 0.75, 54.86], [6.72, 1.07, 53.26], [6.16, 2.72, 50.21], [7.87, 2.39, 48.6], [6.16, 2.72, 47.0], [7.87, 2.39, 43.84], [6.73, 1.07, 42.23], [7.87, 2.39, 40.63], [6.76, 1.04, 37.58], [0.48, 0.72, 35.98], [6.78, 1.04, 34.38], [1.58, 2.06, 56.47], [3.29, 1.74, 54.86], [1.58, 2.06, 53.26], [1.02, 3.71, 50.21], [2.73, 3.38, 48.6], [1.02, 3.71, 47.0], [2.73, 3.38, 43.84], [1.59, 2.06, 42.23], [2.73, 3.38, 40.63], [1.63, 2.03, 37.58], [3.34, 1.7, 35.96], [1.61, 2.05, 34.38], [4.44, 3.05, 56.47], [6.15, 2.73, 54.86], [4.43, 3.05, 53.26], [3.87, 4.7, 50.21], [5.59, 4.37, 48.6], [3.87, 4.7, 47.0], [5.59, 4.37, 43.84], [4.45, 3.05, 42.23], [5.59, 4.37, 40.63], [4.47, 3.02, 37.58], [6.19, 2.69, 35.99], [4.49, 3.02, 34.36], [6.15, 11.96, 56.47], [7.86, 11.63, 54.86], [6.15, 11.96, 53.26], [5.59, 13.6, 50.21], [7.3, 13.27, 48.6], [5.59, 13.6, 47.0], [7.3, 13.27, 43.84], [6.16, 11.95, 42.23], [7.3, 13.27, 40.63], [6.19, 11.93, 37.58], [7.9, 11.6, 35.96], [6.19, 11.92, 34.36], [1.01, 12.95, 56.47], [2.72, 12.62, 54.86], [1.01, 12.94, 53.26], [0.45, 0.74, 50.21], [2.16, 0.41, 48.6], [0.44, 0.74, 47.0], [2.16, 0.41, 43.84], [1.02, 12.94, 42.23], [2.16, 0.41, 40.63], [1.05, 12.91, 37.58], [2.76, 12.59, 35.96], [1.04, 12.92, 34.36], [3.86, 0.09, 56.47], [5.58, 13.61, 54.86], [3.86, 0.09, 53.26], [3.3, 1.73, 50.21], [5.02, 1.4, 48.6], [3.3, 1.73, 47.0], [5.02, 1.4, 43.84], [3.87, 0.08, 42.23], [5.01, 1.4, 40.63], [3.91, 0.06, 37.57], [5.62, 13.57, 35.96], [3.91, 0.05, 34.34], [0.44, 9.98, 56.47], [2.15, 9.65, 54.86], [0.44, 9.98, 53.26], [7.87, 11.62, 50.21], [1.59, 11.3, 48.6], [7.87, 11.62, 47.0], [1.59, 11.29, 43.84], [0.45, 9.98, 42.23], [1.59, 11.29, 40.63], [0.47, 9.95, 37.58], [2.19, 9.61, 35.98], [0.49, 9.95, 34.36], [3.29, 10.97, 56.47], [5.01, 10.64, 54.86], [3.29, 10.97, 53.26], [2.73, 12.61, 50.21], [4.45, 12.28, 48.6], [2.73, 12.61, 47.0], [4.45, 12.28, 43.84], [3.3, 10.97, 42.23], [4.44, 12.28, 40.63], [3.33, 10.95, 37.58], [5.05, 10.61, 35.98], [3.33, 10.92, 34.38]], "relaxed_positions_A": [[3.99, 0.08, 7.53], [2.08, 3.5, 7.75], [5.92, 3.5, 7.76], [5.96, 10.29, 7.9], [2.04, 10.29, 7.9], [7.99, 7.03, 7.87], [3.99, 6.86, 7.95], [7.99, 9.31, 8.09], [1.93, 5.78, 8.07], [2.08, 12.67, 8.01], [5.91, 12.67, 8.0], [6.05, 5.79, 8.08], [7.99, 2.3, 7.93], [4.0, 9.17, 8.11], [4.0, 2.3, 7.96], [7.99, 12.01, 9.07], [0.01, 4.31, 9.21], [6.54, 0.8, 9.16], [1.45, 0.81, 9.16], [4.0, 11.92, 9.28], [7.99, 9.01, 10.42], [4.0, 2.48, 10.33], [5.74, 5.92, 10.44], [2.25, 5.92, 10.44], [4.0, 8.91, 10.46], [7.99, 4.65, 11.44], [3.99, 4.6, 11.36], [8.0, 11.59, 11.38], [2.04, 1.19, 11.41], [1.96, 8.09, 11.44], [6.03, 8.09, 11.44], [5.96, 1.19, 11.41], [4.0, 11.5, 11.54], [0.0, 0.03, 11.95], [4.0, 13.8, 11.98], [6.02, 10.58, 12.08], [1.97, 10.58, 12.08], [1.74, 3.37, 12.28], [6.26, 3.37, 12.28], [0.0, 6.74, 12.38], [4.0, 4.8, 13.69], [2.26, 8.16, 13.79], [5.74, 8.16, 13.79], [5.97, 0.95, 13.99], [2.02, 0.95, 13.99], [0.0, 11.6, 14.12], [4.0, 11.52, 14.18], [0.0, 0.04, 14.63], [1.97, 10.37, 14.64], [2.03, 3.44, 14.64], [5.97, 3.44, 14.64], [6.03, 10.37, 14.64], [0.0, 6.89, 14.69], [4.0, 13.81, 14.69], [4.0, 6.88, 14.7], [0.0, 2.63, 15.58], [0.0, 9.02, 15.6], [6.26, 5.6, 15.6], [1.74, 5.6, 15.6], [4.0, 2.54, 15.63], [0.0, 13.61, 16.96], [5.74, 10.55, 16.99], [2.26, 10.55, 16.99], [4.0, 7.14, 16.99], [4.0, 13.53, 17.02], [0.0, 9.27, 17.9], [4.0, 9.26, 17.91], [0.0, 2.34, 17.91], [2.03, 5.79, 17.95], [1.97, 12.71, 17.95], [6.03, 12.71, 17.95], [5.97, 5.79, 17.95], [4.0, 2.26, 17.96], [0.0, 4.63, 18.41], [4.0, 4.55, 18.47], [6.02, 1.35, 18.6], [1.97, 1.35, 18.6], [1.74, 7.99, 18.81], [6.26, 7.99, 18.81], [0.0, 11.36, 18.91], [4.0, 9.41, 20.22], [2.26, 12.78, 20.32], [5.74, 12.78, 20.32], [5.97, 5.57, 20.52], [2.02, 5.57, 20.52], [0.0, 2.37, 20.65], [4.0, 2.29, 20.71], [0.0, 4.66, 21.16], [1.97, 1.14, 21.17], [2.03, 8.06, 21.17], [5.97, 8.06, 21.17], [6.03, 1.14, 21.17], [0.0, 11.51, 21.22], [4.0, 4.58, 21.22], [4.0, 11.5, 21.22], [0.0, 7.24, 22.1], [0.0, 13.63, 22.13], [6.26, 10.22, 22.13], [1.74, 10.22, 22.13], [4.0, 7.16, 22.16], [0.0, 4.38, 23.49], [4.0, 11.75, 23.52], [5.74, 1.32, 23.52], [2.26, 1.32, 23.52], [4.0, 4.3, 23.55], [0.0, 0.04, 24.43], [4.0, 0.03, 24.44], [0.0, 6.95, 24.44], [2.03, 10.4, 24.48], [1.97, 3.48, 24.48], [6.03, 3.48, 24.48], [5.97, 10.4, 24.48], [4.0, 6.88, 24.49], [0.0, 9.25, 24.94], [4.0, 9.17, 25.0], [6.02, 5.97, 25.13], [1.97, 5.97, 25.13], [1.74, 12.61, 25.33], [6.26, 12.61, 25.33], [0.0, 2.12, 25.43], [4.0, 0.18, 26.74], [2.26, 3.55, 26.84], [5.74, 3.55, 26.84], [5.93, 10.26, 27.09], [2.06, 10.25, 27.08], [0.01, 7.0, 27.15], [4.0, 6.95, 27.14], [7.99, 9.32, 27.54], [1.98, 5.76, 27.7], [2.02, 12.71, 27.69], [5.99, 12.72, 27.69], [6.03, 5.75, 27.69], [8.0, 2.35, 27.77], [3.99, 9.2, 27.8], [4.0, 2.27, 27.7], [0.0, 11.87, 28.71], [0.01, 4.5, 28.74], [6.26, 1.04, 28.71], [1.72, 1.02, 28.7], [4.01, 11.89, 28.73], [7.98, 8.73, 29.75], [5.46, 6.08, 29.96], [2.48, 6.08, 29.99], [4.0, 2.57, 29.96], [3.98, 8.82, 30.14], [0.02, 4.72, 31.09], [4.0, 4.62, 31.17], [7.99, 11.59, 31.04], [2.03, 1.15, 31.05], [1.86, 8.1, 31.05], [6.09, 8.08, 31.03], [5.95, 1.18, 31.07], [4.0, 11.52, 31.03], [7.98, 0.04, 31.26], [3.99, 13.81, 31.44], [6.02, 10.47, 31.25], [1.97, 10.49, 31.25], [1.88, 3.43, 31.41], [6.12, 3.46, 31.4], [7.97, 6.89, 31.91], [5.61, 8.95, 56.62], [7.32, 8.62, 55.01], [5.61, 8.95, 53.41], [5.05, 10.6, 50.36], [6.76, 10.27, 48.75], [5.05, 10.6, 47.15], [6.76, 10.27, 43.98], [5.62, 8.95, 42.38], [6.76, 10.27, 40.78], [5.62, 8.95, 37.63], [7.33, 8.63, 36.01], [5.6, 8.96, 34.41], [7.9, 6.97, 56.62], [1.61, 6.65, 55.01], [7.9, 6.97, 53.41], [7.34, 8.62, 50.36], [1.05, 8.29, 48.75], [7.33, 8.62, 47.15], [1.05, 8.29, 43.98], [7.91, 6.97, 42.38], [1.05, 8.29, 40.78], [7.9, 6.98, 37.61], [1.63, 6.64, 36.01], [7.9, 6.97, 34.41], [2.76, 7.96, 56.62], [4.47, 7.63, 55.01], [2.75, 7.96, 53.41], [2.2, 9.61, 50.36], [3.91, 9.28, 48.75], [2.19, 9.61, 47.15], [3.91, 9.28, 43.98], [2.77, 7.96, 42.38], [3.91, 9.28, 40.78], [2.76, 7.96, 37.63], [4.48, 7.63, 36.02], [2.78, 7.96, 34.41], [7.33, 4.01, 56.62], [1.04, 3.68, 55.01], [7.32, 4.0, 53.41], [6.76, 5.65, 50.36], [0.48, 5.32, 48.75], [6.76, 5.65, 47.15], [0.48, 5.32, 43.98], [7.34, 4.0, 42.38], [0.48, 5.32, 40.78], [7.33, 4.01, 37.64], [1.04, 3.68, 36.03], [7.32, 3.99, 34.42], [2.19, 4.99, 56.62], [3.9, 4.67, 55.01], [2.18, 4.99, 53.41], [1.62, 6.64, 50.36], [3.34, 6.31, 48.75], [1.62, 6.64, 47.15], [3.34, 6.31, 43.98], [2.2, 4.99, 42.38], [3.34, 6.31, 40.78], [2.19, 5.0, 37.63], [3.9, 4.67, 36.01], [2.19, 4.99, 34.4], [5.04, 5.98, 56.62], [6.75, 5.66, 55.01], [5.04, 5.98, 53.41], [4.48, 7.63, 50.36], [6.19, 7.3, 48.75], [4.48, 7.63, 47.15], [6.19, 7.3, 43.98], [5.05, 5.98, 42.38], [6.19, 7.3, 40.78], [5.05, 5.98, 37.63], [6.75, 5.65, 36.02], [5.04, 5.99, 34.4], [6.75, 1.04, 56.62], [0.47, 0.71, 55.01], [6.75, 1.04, 53.41], [6.19, 2.68, 50.36], [7.91, 2.36, 48.75], [6.19, 2.68, 47.15], [7.91, 2.35, 43.98], [6.76, 1.04, 42.38], [7.9, 2.35, 40.78], [6.76, 1.03, 37.64], [0.48, 0.71, 36.03], [6.77, 1.04, 34.43], [1.61, 2.03, 56.62], [3.33, 1.7, 55.01], [1.61, 2.03, 53.41], [1.05, 3.67, 50.36], [2.77, 3.34, 48.75], [1.05, 3.67, 47.15], [2.77, 3.34, 43.98], [1.62, 2.03, 42.38], [2.76, 3.34, 40.78], [1.62, 2.03, 37.64], [3.33, 1.7, 36.02], [1.61, 2.04, 34.42], [4.47, 3.02, 56.62], [6.18, 2.69, 55.01], [4.47, 3.02, 53.41], [3.91, 4.66, 50.36], [5.62, 4.33, 48.75], [3.91, 4.66, 47.15], [5.62, 4.33, 43.98], [4.48, 3.02, 42.38], [5.62, 4.33, 40.78], [4.47, 3.02, 37.63], [6.19, 2.68, 36.03], [4.48, 3.01, 34.41], [6.18, 11.92, 56.62], [7.9, 11.59, 55.01], [6.18, 11.92, 53.41], [5.62, 13.57, 50.36], [7.34, 13.24, 48.75], [5.62, 13.56, 47.15], [7.34, 13.24, 43.98], [6.19, 11.92, 42.38], [7.33, 13.24, 40.78], [6.19, 11.92, 37.63], [7.9, 11.59, 36.01], [6.18, 11.92, 34.4], [1.04, 12.91, 56.62], [2.76, 12.58, 55.01], [1.04, 12.91, 53.41], [0.48, 0.71, 50.36], [2.2, 0.38, 48.75], [0.48, 0.71, 47.15], [2.2, 0.38, 43.98], [1.05, 12.91, 42.38], [2.19, 0.38, 40.78], [1.05, 12.9, 37.63], [2.76, 12.58, 36.01], [1.04, 12.92, 34.41], [3.9, 0.05, 56.62], [5.61, 13.57, 55.01], [3.9, 0.05, 53.41], [3.34, 1.7, 50.36], [5.05, 1.37, 48.75], [3.34, 1.7, 47.15], [5.05, 1.37, 43.98], [3.91, 0.05, 42.38], [5.05, 1.37, 40.78], [3.9, 0.05, 37.62], [5.62, 13.57, 36.02], [3.9, 0.05, 34.4], [0.47, 9.94, 56.62], [2.18, 9.61, 55.01], [0.47, 9.94, 53.41], [7.91, 11.59, 50.36], [1.62, 11.26, 48.75], [7.9, 11.59, 47.15], [1.62, 11.26, 43.98], [0.48, 9.94, 42.38], [1.62, 11.26, 40.78], [0.47, 9.94, 37.62], [2.19, 9.61, 36.02], [0.48, 9.94, 34.4], [3.33, 10.93, 56.62], [5.04, 10.6, 55.01], [3.33, 10.93, 53.41], [2.77, 12.58, 50.36], [4.48, 12.25, 48.75], [2.76, 12.58, 47.15], [4.48, 12.25, 43.98], [3.34, 10.93, 42.38], [4.48, 12.25, 40.78], [3.33, 10.93, 37.63], [5.04, 10.6, 36.02], [3.33, 10.92, 34.42]], "largest_force_eV_per_A": 0.042}, "notes_on_the_results": {"warnings": ["In the slab of MoS₂, the elements' potentials have shifted from the bulk's by amounts that differ by 0.32 eV, and their mean places its edges."]}, "run_times": ["structure search with the learned potential PET-MAD and D3 (328 atoms): 656 s on 16 vCPUs (AMD EPYC).", "r²SCAN+rVV10 potentials and edges of a bulk crystal in our DFT code, 2 runs (3 to 40 atoms): 9 to 21 s each on 16 vCPUs (AMD EPYC).", "HSE06 band edges of a bulk crystal in our DFT code (40 atoms): 12 s on 60 vCPUs (AMD EPYC).", "HSE06 band edges of a bulk crystal in our DFT code (3 atoms): 17 s on 16 vCPUs (AMD EPYC).", "r²SCAN+rVV10 relaxation of a slab in our DFT code, 5 runs (160 to 328 atoms): 190 to 1,809 s each on 16 vCPUs (AMD EPYC, Intel Xeon).", "r²SCAN+rVV10 single point of a slab in our DFT code, 2 runs (328 atoms): 480 to 518 s each on 60 vCPUs (Intel Xeon).", "r²SCAN+rVV10 single point of a slab in our DFT code, 3 runs (160 to 168 atoms): 198 to 421 s each on 16 vCPUs (AMD EPYC, Intel Xeon)."]}